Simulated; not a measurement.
{"series": "Defects between the sites in β-Si3N4, at the charge -2", "what_changes": "the guest", "about": "These values are gathered from the members' own records, and the series may have further members that aren't given here. A pair of members is compared in the methods that have both. The methods disagree on it if two put it in opposite orders, each by more than any stated margin, and it's otherwise too close to tell if one is within that margin. Signs are counted likewise. A percentage is null where the mean size is within the margin. Agreement between methods doesn't show that they're right.", "quantities": [{"quantity": "the relaxation volume with the Fermi level tied to the valence band's edge, in Å³", "methods_and_checks": ["Plane-wave PAW DFT, from supercells' stresses, with each method on its own lattice. Against measurements, and as a share of their mean size, HSE06 missed the volumes of 12 dopants in Si, Ge, GaAs and diamond by 20% on average, the pressure shifts of 16 levels in Si, Ge, GaAs and InP by 19%, and the traceless dipoles of 6 defects in Si and diamond by 26%, with every clear sign right. Most of those levels' shifts are largely the band's own. No other host was checked, and so no oxide or nitride."], "members": [{"member": "an interstitial C", "note": "At the charge -2 the added C has taken a site of N, and the atom between the sites is the N that it ousted."}, {"member": "an interstitial O", "note": "The search had doubts of its own about this state, such as a rearranged host or a poor fit to a point charge.", "HSE06": 3.8, "DD-r²SCAN": 3.7, "r²SCAN": 3.9}, {"member": "an interstitial Pt", "HSE06": 4.2, "DD-r²SCAN": 4.4, "r²SCAN": 4.8}]}]}